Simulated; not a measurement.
{"property": "energy of slip along a plane", "host": "GaP", "host_structure": "wurtzite", "slip": "slip by 1/3[2 -1 -1 0] on (0 0 0 1), in the shuffle set", "series": ["The slip by 1/3[2 -1 -1 0] on (0 0 0 1), in the shuffle set in wurtzite crystals", "Slip in wurtzite GaP"], "definition": "It's the generalised stacking-fault energy: the excess over the perfect crystal, for each unit of area, as the crystal above a plane slips on that below. Its highest value is the unstable fault energy, and isn't a dislocation's Peierls barrier. On the straight path the atoms and the cell relax only along the normal. Its second half mirrors its first. On the free path they also relax sideways, at right angles to the vector. No atom relaxes along the vector, and the plane keeps its smallest cell, so a lower route may exist. Where the plane has unlike gaps between its layers of atoms, the curve is for one of them, which the structure shows.", "method": "r²SCAN, with plane waves and PAW, in a leaning periodic cell of 12 atoms with no vacuum, and one slip plane in its 19 Å. The learned potential PET-MAD mapped 143 shifts, up to 1.3 Å to either side of the straight path. Its lowest route gave the free path's starts. The plane waves faded out smoothly about a cutoff of 360 eV, with Gaussian smearing of 0.05 eV, and energies are taken to zero width. It was relaxed on 7×7×1 (generalised) k-points, and its energy is on 12×12×1 (generalised). The DFT code's search for lower electronic states ran on each final structure, and included magnetic ones. HSE06, PBEsol and LDA repeated the highest points as single points on r²SCAN's structures, at 300, 300 and 300 eV. The structures were scaled by 0.997 for PBEsol and 0.989 for LDA, which brings the pure host to that functional's own volume. HSE06 took the coarser mesh, and its energies add r²SCAN's change from that to the finer one. There is no spin–orbit coupling, and no vibration or temperature. Neighbours are listed out to 2.88 Å, or to 1.22 times the nearest one's distance if that is more.", "known_errors": "The energy of slip hasn't been checked against measurements. Cells half as long again moved six curves' tops by 0.3% on average. A search on a wider grid, with about four times the points, found no lower unbroken path for any of 20 curves drawn at random.", "geometry_r2SCAN": {"vector_in_the_printed_cells_ang": [-1.921, 3.328, 0.0], "its_length_ang": 3.842, "gap_between_the_atomic_planes_ang": 2.369}, "straight_path": {"highest_energy_mJ_per_m2": {"r2SCAN": 1613, "HSE06": 1606, "PBEsol": 1423, "LDA": 1486}, "agreement": "The methods agree on the sign. They span 190, or 12% of their mean size.", "its_share_of_the_vector": 0.5, "steepest_slope_r2SCAN_GPa": 14.07, "curve_r2SCAN": {"share_of_the_vector": [0.071, 0.143, 0.214, 0.286, 0.357, 0.429, 0.5], "energy_mJ_per_m2": [44.3, 179, 406, 723, 1101, 1449, 1613], "restoring_stress_GPa": [3.24, 6.58, 9.99, 12.98, 14.02, 10.23, 0.0], "expansion_along_the_normal_ang": [0.0, -0.02, -0.03, -0.04, -0.02, 0.02, 0.04], "gap_on_the_mesh_eV": [1.93, 1.79, 1.6, 1.33, 0.99, 0.61, 0.46], "shortest_distance_across_the_plane_ang": ["Ga–P 2.37", "Ga–P 2.40", "Ga–P 2.43", "Ga–P 2.50", "Ga–P 2.61", "Ga–P 2.77", "Ga–P 2.96"]}, "at_the_highest_point_r2SCAN": {"on_the_coarser_mesh_mJ_per_m2": 1614, "nearest_inequivalent_atoms": [{"element": "Ga", "height_ang": -4.36, "neighbours_ang": "3 P at 2.357, 1 P at 2.386", "bader_charge_e": 0.9}, {"element": "P", "height_ang": -1.97, "neighbours_ang": "3 Ga at 2.374, 1 Ga at 2.386", "bader_charge_e": -0.86}, {"element": "Ga", "height_ang": -1.12, "neighbours_ang": "3 P at 2.374", "bader_charge_e": 0.95}, {"element": "P", "height_ang": 1.12, "neighbours_ang": "3 Ga at 2.390", "bader_charge_e": -0.97}, {"element": "Ga", "height_ang": 2.01, "neighbours_ang": "1 P at 2.379, 3 P at 2.390", "bader_charge_e": 0.9}, {"element": "P", "height_ang": 4.39, "neighbours_ang": "3 Ga at 2.355, 1 Ga at 2.379", "bader_charge_e": -0.92}], "cell_ang": [[3.842, 0.0, 0.0], [1.921, 3.328, 0.0], [-0.961, 1.664, 19.058]], "atoms_ang": ["P 3.842 2.218 1.162", "Ga 1.921 1.109 1.959", "P 1.921 1.109 4.346", "Ga 3.842 2.218 5.192", "P 2.882 3.882 7.440", "Ga 0.961 2.773 8.329", "P 0.961 2.773 10.708", "Ga 2.882 3.882 11.499", "P 2.882 3.882 13.877", "Ga 0.961 2.773 14.673", "P 0.961 2.773 17.050", "Ga 2.882 3.882 17.845"]}}, "free_path": {"highest_energy_mJ_per_m2": {"r2SCAN": 1496, "HSE06": 1488, "PBEsol": 1306, "LDA": 1364}, "agreement": "The methods agree on the sign. They span 190, or 13% of their mean size.", "its_share_of_the_vector": 0.5, "curve_r2SCAN": {"share_of_the_vector": [0.071, 0.143, 0.214, 0.286, 0.357, 0.429, 0.5, 0.571, 0.643, 0.714, 0.786, 0.857, 0.929], "energy_mJ_per_m2": [44.2, 178, 401, 706, 1057, 1361, 1496, 1361, 1057, 706, 401, 178, 44.2], "restoring_stress_GPa": [3.23, 6.51, 9.72, 12.31, 12.7, 8.58, 0.0, -8.58, -12.7, -12.31, -9.72, -6.51, -3.23], "expansion_along_the_normal_ang": [0.0, -0.02, -0.03, -0.05, -0.05, -0.05, -0.05, -0.05, -0.05, -0.05, -0.03, -0.02, 0.0], "move_to_the_side_ang": [0.01, 0.04, 0.1, 0.19, 0.32, 0.49, 0.57, 0.49, 0.32, 0.19, 0.1, 0.04, 0.01], "gap_on_the_mesh_eV": [1.93, 1.8, 1.63, 1.39, 1.04, 0.75, 0.57, 0.75, 1.04, 1.39, 1.63, 1.8, 1.93], "shortest_distance_across_the_plane_ang": ["Ga–P 2.38", "Ga–P 2.39", "Ga–P 2.43", "Ga–P 2.49", "Ga–P 2.60", "Ga–P 2.74", "Ga–P 2.91", "Ga–P 2.74", "Ga–P 2.60", "Ga–P 2.49", "Ga–P 2.43", "Ga–P 2.39", "Ga–P 2.38"]}, "at_the_highest_point_r2SCAN": {"on_the_coarser_mesh_mJ_per_m2": 1497, "nearest_inequivalent_atoms": [{"element": "Ga", "height_ang": -4.29, "neighbours_ang": "3 P at 2.358, 1 P at 2.382", "bader_charge_e": 0.91}, {"element": "P", "height_ang": -1.92, "neighbours_ang": "1 Ga at 2.329, 1 Ga at 2.382, 2 Ga at 2.391", "bader_charge_e": -0.86}, {"element": "Ga", "height_ang": -1.08, "neighbours_ang": "1 P at 2.329, 2 P at 2.391", "bader_charge_e": 0.96}, {"element": "P", "height_ang": 1.08, "neighbours_ang": "1 Ga at 2.356, 2 Ga at 2.415", "bader_charge_e": -0.98}, {"element": "Ga", "height_ang": 1.99, "neighbours_ang": "1 P at 2.356, 1 P at 2.376, 2 P at 2.415", "bader_charge_e": 0.89}, {"element": "P", "height_ang": 4.36, "neighbours_ang": "3 Ga at 2.355, 1 Ga at 2.376", "bader_charge_e": -0.92}], "cell_ang": [[3.842, 0.0, 0.0], [1.921, 3.328, 0.0], [-1.454, 1.379, 18.964]], "atoms_ang": ["P 4.043 2.334 1.222", "Ga 2.121 1.225 2.021", "P 1.949 1.125 4.395", "Ga 3.832 2.212 5.230", "P 2.595 3.717 7.399", "Ga 0.710 2.629 8.301", "P 0.653 2.595 10.676", "Ga 2.574 3.705 11.467", "P 2.577 3.706 13.842", "Ga 0.656 2.597 14.639", "P 0.659 2.599 17.015", "Ga 2.580 3.708 17.811"]}}, "perfect_crystal_r2SCAN": {"space_group": "P6_3mc (186)", "unstrained_cell_to_which_the_indices_refer": {"a_ang": 3.842, "b_ang": 3.842, "c_ang": 6.338, "alpha": 90.0, "beta": 90.0, "gamma": 120.0}, "bulk_modulus_at_fixed_shape_and_sites_GPa": 88, "unstrained_gap_eV": 1.74, "atoms": [{"element": "P", "neighbours_ang": "3 Ga at 2.358, 1 Ga at 2.369", "bader_charge_e": -0.93}, {"element": "Ga", "neighbours_ang": "3 P at 2.358, 1 P at 2.369", "bader_charge_e": 0.93}]}, "run_times": ["r²SCAN relaxation of the perfect crystal, in the DFT code (4 atoms): 10 s on 8 vCPUs (AMD EPYC).", "a search of paths of slip on the learned potential PET-MAD (8 atoms): 30 s on 16 vCPUs (AMD EPYC).", "r²SCAN single points of the perfect crystal, in the DFT code (12 atoms): 33 s on 8 vCPUs (Intel Xeon).", "r²SCAN relaxations and single points along a slip, in the DFT code, 3 runs (12 atoms): 65 to 524 s each on 16 vCPUs (AMD EPYC 9755, Intel Xeon).", "HSE06 single points on r²SCAN's structures, in the DFT code (12 atoms): 186 s on 16 vCPUs (AMD EPYC).", "PBEsol search for the perfect crystal's volume, in the DFT code (4 atoms): 21 s on 8 vCPUs (Intel Xeon).", "PBEsol single points on r²SCAN's structures, in the DFT code (12 atoms): 67 s on 16 vCPUs (AMD EPYC).", "LDA search for the perfect crystal's volume, in the DFT code (4 atoms): 18 s on 8 vCPUs (Intel Xeon).", "LDA single points on r²SCAN's structures, in the DFT code (12 atoms): 40 s on 16 vCPUs (AMD EPYC)."]}